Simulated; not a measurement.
{"formula": "Sr3In2As4", "space_group": "C2/c", "property": "phonon spectrum", "method": {"name": "harmonic phonons by finite displacements in r²SCAN+rVV10", "program": "The DFT code for the forces and phonopy 4.13 for the interpolation, with our own scripts for the force constants and sums", "known_error": "In our tests of r²SCAN on insulators without moments, the highest optical frequency at Γ, without any longitudinal shift, was typically 1.3% from the measured one (91 crystals) and the entropy at 298 K 1.2% (62), with nine in ten within about 6 and 4%, but one soft polar mode was 30% too low."}, "notes": ["The force constants are from frozen waves at 6 distinct wavevectors, on a superlattice that is at least 14 Å across.", "The LO–TO splitting is from Born charges and ε∞ found by perturbation theory with r²SCAN.", "The optical frequencies at Γ are without the shift of the longitudinal modes.", "The sums over the modes are given whether or not the crystal survives to each temperature, and leave out anharmonicity and thermal expansion.", "An instability between the calculated wavevectors could be missed, as could a weak one to a uniform strain.", "The Debye temperature is that of a Debye spectrum with the same mean frequency, and can lie far from the usual one, which rests on the sound waves.", "The dispersion's lines are in the reciprocal axes of the conventional cell, and run from Γ up to the wave that doubles the primitive cell. A point with * is interpolated, which is least sure for the lowest branches, and can make a real mode imaginary. At ζ = 0 the longitudinal modes have their shift for that direction.", "Wavevectors q are in the reciprocal axes of the conventional cell."], "caution": "The crystal's structure or ground state is in some doubt; see the notes after the results.", "values": {"has_imaginary_modes": false, "highest_frequency_cm-1": 238, "optical_frequencies_at_gamma_cm-1": [50, 54, 58, 59, 60, 63, 72, 73, 76, 76, 77, 77, 82, 83, 91, 94, 95, 96, 96, 106, 106, 107, 109, 112, 114, 115, 116, 122, 128, 137, 138, 139, 141, 144, 155, 161, 166, 169, 178, 184, 185, 186, 187, 192, 203, 203, 209, 218, 218, 220, 229], "highest_longitudinal_frequency_at_gamma_cm-1": 238, "frequencies_at_zone_boundary_cm-1": {"q = (1/2, 1/2, 0)": [34, 40, 47, 48, 50, 58, 62, 63, 71, 73, 73, 73, 78, 78, 83, 84, 86, 89, 92, 92, 96, 98, 102, 104, 104, 108, 108, 110, 113, 121, 122, 130, 131, 134, 136, 138, 142, 159, 168, 168, 172, 175, 184, 188, 190, 193, 199, 204, 208, 213, 219, 220, 230, 231], "q = (1, 0, 0)": [35, 42, 46, 47, 57, 60, 61, 61, 63, 65, 66, 70, 79, 79, 81, 82, 85, 86, 95, 97, 98, 100, 104, 106, 107, 110, 113, 116, 120, 121, 123, 128, 133, 134, 138, 141, 147, 154, 160, 165, 169, 174, 186, 187, 191, 194, 199, 204, 206, 212, 218, 221, 225, 228], "q = (0, 0, 1/2)": [42, 42, 45, 45, 51, 51, 58, 58, 63, 63, 72, 72, 81, 81, 84, 84, 90, 90, 92, 92, 99, 99, 102, 102, 106, 106, 112, 112, 116, 116, 131, 131, 137, 137, 150, 150, 154, 154, 165, 165, 167, 167, 188, 188, 189, 189, 196, 196, 207, 207, 221, 221, 228, 228], "q = (1, 0, 1/2)": [43, 43, 58, 58, 60, 60, 63, 63, 64, 64, 73, 73, 75, 75, 79, 79, 86, 86, 90, 90, 98, 98, 102, 102, 109, 109, 120, 120, 127, 127, 130, 130, 138, 138, 140, 140, 146, 146, 166, 166, 172, 172, 184, 184, 192, 192, 202, 202, 206, 206, 221, 221, 227, 227], "q = (1/2, 1/2, 1/2)": [44, 44, 49, 50, 55, 56, 62, 64, 64, 72, 73, 75, 76, 82, 82, 87, 89, 90, 94, 96, 97, 98, 101, 107, 107, 110, 112, 113, 114, 119, 126, 129, 133, 136, 137, 142, 150, 151, 167, 168, 168, 174, 185, 189, 190, 193, 199, 202, 204, 206, 221, 224, 228, 230]}, "dispersion_cm-1": {"(ζ, 0, 0)": {"ζ = 0": [0, 0, 0, 50, 54, 58, 59, 60, 63, 72, 73, 76, 76, 77, 77, 82, 83, 91, 94, 95, 96, 96, 106, 107, 107, 109, 112, 114, 116, 116, 122, 128, 137, 139, 141, 144, 155, 156, 161, 166, 169, 178, 184, 185, 187, 188, 203, 203, 209, 211, 218, 220, 225, 229], "ζ = 1/2*": [25, 27, 44, 47, 54, 56, 60, 62, 63, 66, 68, 69, 74, 78, 79, 82, 90, 91, 95, 95, 97, 99, 100, 105, 106, 109, 111, 112, 121, 121, 126, 131, 134, 139, 140, 141, 149, 156, 161, 165, 168, 177, 185, 186, 187, 191, 199, 205, 208, 212, 218, 221, 223, 230], "ζ = 1": [35, 42, 46, 47, 57, 60, 61, 61, 63, 65, 66, 70, 79, 79, 81, 82, 85, 86, 95, 97, 98, 100, 104, 106, 107, 110, 113, 116, 120, 121, 123, 128, 133, 134, 138, 141, 147, 154, 160, 165, 169, 174, 186, 187, 191, 194, 199, 204, 206, 212, 218, 221, 225, 228]}, "(0, ζ, 0)": {"ζ = 0": [0, 0, 0, 50, 54, 58, 59, 60, 63, 72, 73, 76, 77, 77, 77, 82, 83, 91, 94, 95, 96, 96, 106, 107, 107, 109, 112, 114, 115, 116, 122, 129, 137, 138, 141, 144, 144, 155, 166, 169, 176, 178, 184, 185, 186, 189, 192, 203, 209, 214, 218, 218, 229, 235], "ζ = 1/2*": [25, 35, 48, 49, 60, 63, 63, 64, 68, 70, 71, 72, 76, 79, 80, 80, 85, 90, 92, 96, 97, 101, 103, 105, 106, 108, 109, 111, 114, 115, 120, 124, 131, 134, 137, 140, 142, 159, 167, 169, 170, 181, 185, 186, 190, 192, 201, 205, 205, 213, 219, 220, 228, 233], "ζ = 1": [35, 42, 46, 47, 57, 60, 61, 61, 63, 65, 66, 70, 79, 79, 81, 82, 85, 86, 95, 97, 98, 100, 104, 106, 107, 110, 113, 116, 120, 121, 123, 128, 133, 134, 138, 141, 147, 154, 160, 165, 169, 174, 186, 187, 191, 194, 199, 204, 206, 212, 218, 221, 225, 228]}, "(0, 0, ζ)": {"ζ = 0": [0, 0, 0, 50, 58, 59, 60, 60, 70, 72, 73, 76, 76, 77, 77, 82, 83, 91, 95, 95, 96, 102, 106, 107, 109, 112, 113, 114, 116, 116, 122, 128, 137, 139, 140, 141, 144, 155, 161, 166, 169, 179, 184, 185, 186, 187, 196, 203, 203, 209, 218, 220, 229, 234], "ζ = 1/4*": [24, 26, 39, 51, 52, 54, 59, 62, 65, 68, 70, 74, 75, 80, 80, 83, 85, 93, 94, 97, 97, 99, 103, 104, 105, 110, 113, 114, 116, 117, 126, 130, 138, 139, 144, 146, 148, 155, 161, 165, 169, 175, 185, 185, 188, 189, 196, 199, 205, 209, 219, 223, 227, 232], "ζ = 1/2": [42, 42, 45, 45, 51, 51, 58, 58, 63, 63, 72, 72, 81, 81, 84, 84, 90, 90, 92, 92, 99, 99, 102, 102, 106, 106, 112, 112, 116, 116, 131, 131, 137, 137, 150, 150, 154, 154, 165, 165, 167, 167, 188, 188, 189, 189, 196, 196, 207, 207, 221, 221, 228, 228]}}, "density_of_states": {"bin_width_cm-1": 20, "percent_of_modes": [0, 2, 9, 14, 15, 14, 10, 6, 7, 9, 7, 6]}, "mean_frequency_cm-1": 124, "mean_frequency_by_element_cm-1": {"Sr": 102, "In": 121, "As": 142}, "debye_temperature_of_the_mean_frequency_K": 238, "widest_gap_cm-1": 0, "zero_point_energy_meV_per_atom": 23.1, "vibrational_free_energy_meV_per_atom": {"50 K": 22, "100 K": 16, "200 K": -10, "298 K": -47, "600 K": -205, "1000 K": -474}, "vibrational_entropy_J_per_K_mol_atoms": {"50 K": 6.2, "100 K": 16.7, "200 K": 31.5, "298 K": 41.0, "600 K": 58.1, "1000 K": 70.7}, "isochoric_heat_capacity_J_per_K_mol_atoms": {"50 K": 10.9, "100 K": 18.9, "200 K": 23.1, "298 K": 24.1, "600 K": 24.7, "1000 K": 24.9}, "isochoric_specific_heat_at_298_K_J_per_g_K": 0.274, "mean_on_site_force_constant_N_per_m": {"Sr": 62, "In": 122, "As": 104}, "rms_displacement_along_one_axis_at_298_K_Å": {"Sr": 0.12, "In": 0.101, "As": 0.104}, "rms_displacement_along_one_axis_at_0_K_Å": {"Sr": 0.048, "In": 0.04, "As": 0.045}, "rms_displacement_by_axis_at_298_K_Å": {"Sr": {"a": 0.106, "b": 0.104, "c": 0.144}, "In": {"a": 0.102, "b": 0.095, "c": 0.106}, "As": {"a": 0.1, "b": 0.092, "c": 0.118}}}, "structure": {"cell": {"a": 13.756, "b": 10.799, "c": 7.013, "beta": 91.74}, "sites": [["Sr", "4e", 0, 0.0987, 0.25], ["Sr", "8f", 0.1221, 0.3731, 0.968], ["In", "8f", 0.2028, 0.1239, 0.592], ["As", "8f", 0.1085, 0.3317, 0.4732], ["As", "8f", 0.1524, 0.0926, 0.9464]], "relaxed_in": "r²SCAN+rVV10", "starting_structure": "a guess, made by putting other elements into another crystal's structure, and relaxing or resizing it with learned potentials"}, "ground_state": {"method": "r²SCAN+rVV10", "program": "dft", "energy_above_hull_meV_per_atom": 22, "magnetic_order": "none"}, "notes_on_the_results": {"notes": ["The zone's boundary is listed only where a wave doubles the cell. The softest mode there has 40% of its kinetic energy on As, 35% on In and 25% on Sr, and moves the atoms mostly along c.", "The spectrum has no gap wider than 6 cm⁻¹.", "The remaining notes are on the crystal's structure and ground state.", "The crystal lies 22 meV per atom above another structure of this formula, one built by analogy with a form of Sr₃In₂P₄, in space group Pnnm.", "At its size, the gap in r²SCAN+rVV10 is typically 20 to 40% too narrow, by our tests, and can be under half the real one."]}, "run_times": {"this_property": ["r²SCAN+rVV10 single point, 125 runs: from 14 s (18 atoms, 64 k-points) to 2.8 min (36 atoms, 32 k-points) on 16 vCPUs, summing to 93 min.", "r²SCAN DFPT permittivity and Born charges with their ground state (18 atoms, 48 k-points, further k-points of its own for the field's response): 98 s on 16 vCPUs (AMD EPYC).", "phonopy, phonon spectrum and thermal properties from given force constants (18 atoms): 4 s on 4 vCPUs (AMD EPYC).", "phonopy, phonon density of states from given force constants (18 atoms): 2 s on 4 vCPUs (AMD EPYC).", "phonopy, phonon dispersion from given force constants (18 atoms): 2 s on 4 vCPUs (AMD EPYC).", "Together these used 25 vCPU-hours."]}}